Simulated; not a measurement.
{"property": "how strain changes a point defect's energies", "host": "wurtzite BeO", "formula": "BeO", "defect": "B on a site of Be", "symbol": "B_Be", "method": "Plane-wave PAW DFT, in a supercell of 224 sites with one k-point away from Γ, Gaussian smearing of 0.01 eV and no symmetry, at 0 K and without vibrations, dispersion or spin–orbit coupling. Each charge starts from its own lowest site, structure and spin, which a search of many sites, rebonded shapes and random moves had found in r²SCAN and HSE06, without strain and with an older build. HSE06 relaxed the atoms to 0.005 eV/Å without strain, and to 0.01 at each strain of the series. DD-r²SCAN and r²SCAN each moved the atoms again, without strain. Each method has its own lattice and elastic constants, and its cutoff's middle is 510 eV in HSE06, 570 eV in DD-r²SCAN and 570 eV in r²SCAN. DD-r²SCAN is a dielectric-dependent global hybrid on r²SCAN, whose 33.8% of exact exchange is the inverse of r²SCAN's optical permittivity. G₀W₀ gives only the slope of the host's gap, on r²SCAN's orbitals and lattice and among 6×6×4 k-points. Each relaxed cell was searched for lower electronic states. A strained one starts from the unstrained structure and magnetic order, so another form may come lower under strain. Dipoles come from the stress less the perfect supercell's, averaged over the defect's own symmetry. Charged formation energies have Kumagai and Oba's correction, with r²SCAN's static permittivity and its slope in the strain. Their dipoles take the band edge's own slope, in place of the program's estimated offset.", "known_error": "Against measurements, and as a share of their mean size, HSE06 missed the volumes of 12 dopants in Si, Ge, GaAs and diamond by 20% on average, the pressure shifts of 16 levels in Si, Ge, GaAs and InP by 19%, and the traceless dipoles of 6 defects in Si and diamond by 26%, with every clear sign right. Most of those levels' shifts are largely the band's own. No other host was checked, and so no oxide or nitride.", "definitions": "Strain and stress are positive in tension. The conventional cell's a lies along x and its b in the plane of x and y, and tensors are listed as xx, yy, zz, yz, xz and xy. The elastic dipole is minus the formation energy's slope in the strain, with the atoms' chemical potentials fixed. The relaxation volume is that energy's slope in the pressure, where 1 Å³ is 6.24 meV/GPa. It's the crystal's change of volume at a fixed number of sites. An atom's listed neighbours are only its nearest, and may leave out bonds that are over about a tenth longer. A charged defect's values depend on where its electrons go, and have the Fermi level tied to the valence band's top unless they name the conduction band. Where a strain splits either edge, dipoles and slopes take its mean, while the series takes the highest valence state and the lowest conduction one. Under biaxial strain the crystal is a film on the named plane with a free face, and under uniaxial stress a bar along the named direction with free sides, both by linear elasticity. Slopes are for the printed orientation under each equivalent plane or direction. The series takes at each sign the one that lowers the energy most, as if the defect could turn. Each charge is oriented and turned by itself, so the difference of two charges' printed slopes needn't be a level's. The values hold only for the printed form and its copies under the host's symmetry. Any form on an unlike site or along an unlike bond (basal instead of along c, or the reverse) wasn't strained, though it can lie close in energy and have slopes of the other sign.", "notes": ["By the search it can also take the charge -4, at which it wasn't strained."], "host_crystal": {"space_group": "P6_3mc", "a_b_c_Å": {"HSE06": [2.684, 2.684, 4.357], "DD-r²SCAN": [2.669, 2.669, 4.333], "r²SCAN": [2.691, 2.691, 4.371]}, "volume_per_atom_Å3": {"HSE06": 6.8, "DD-r²SCAN": 6.68, "r²SCAN": 6.85}, "bulk_modulus_GPa": {"HSE06": 228, "DD-r²SCAN": 240, "r²SCAN": 225}, "elastic_constants_in_HSE06_GPa": {"C11": 464, "C12": 128, "C13": 91, "C33": 503, "C44": 150, "C66": 168}, "band_gap_eV": {"HSE06": 9.65, "DD-r²SCAN": 12.01, "r²SCAN": 8.56}, "gap_under_pressure_meV_per_GPa": {"HSE06": 50.0, "DD-r²SCAN": 50.8, "r²SCAN": 49.3, "G₀W₀": 54.0}, "dipole_to_add_per_unit_charge_for_the_conduction_band_in_HSE06_eV": [12.8, 12.8, 8.6, 0.0, 0.0, 0.0]}, "states": [{"charge": 1, "net_spin_μB": 0, "structure_in_HSE06": {"point_group_within_0.1_Å": "3m", "in_words": "One B has 4 O at 1.50 to 1.51 Å, and lies on a site of Be, which in the perfect crystal has 4 neighbours at a mean 1.64 Å.", "nearest_atoms_Å": ["B 0.00 0.00 0.00", "O 1.23 -0.71 -0.50", "O -1.23 -0.71 -0.50", "O 0.00 1.42 -0.50", "O 0.00 0.00 1.51"]}, "Bader_charges_and_volumes_in_HSE06": "B +2.41 e and 1.2 Å³; the perfect host's Be +1.75 e and 1.4 Å³; the perfect host's O -1.75 e and 12.2 Å³", "elastic_dipole_eV": {"HSE06": [-5.4, -5.4, 0.9, 0.0, 0.0, 0.0], "DD-r²SCAN": [-5.6, -5.6, 0.7, 0.0, 0.0, 0.0], "r²SCAN": [-5.3, -5.3, 1.2, 0.0, 0.0, 0.0]}, "relaxation_volume_Å3": {"HSE06": -2.3, "DD-r²SCAN": -2.3, "r²SCAN": -2.3}, "relaxation_volume_with_the_Fermi_level_at_the_conduction_band_Å3": {"HSE06": 5.7, "DD-r²SCAN": 5.8, "r²SCAN": 5.6}, "slopes_of_the_formation_energy": {"meV_per_%_of_biaxial_strain": {"(0 0 1)": {"HSE06": 111, "DD-r²SCAN": 115, "r²SCAN": 111}}, "meV_per_%_of_strain_under_uniaxial_stress": {"[1 0 0], [1 1 0], [0 1 0]": {"HSE06": 42, "DD-r²SCAN": 43, "r²SCAN": 42}}}}, {"charge": -1, "net_spin_μB": 0, "structure_in_HSE06": {"point_group_within_0.1_Å": "m", "in_words": "One B lies between the sites, with 3 O at 1.52 to 1.55 Å and 2 Be at 1.84 Å. A site of Be, which in the perfect crystal has 4 neighbours at a mean 1.64 Å, is empty, with 3 O at 1.56 to 1.58 Å and 1 O at 1.85 Å from its middle. The host's other largest moves are Be by 0.33 Å and Be by 0.33 Å.", "nearest_atoms_Å": ["B 0.33 0.19 0.10", "O 0.88 -1.01 -0.67", "O -0.43 1.26 -0.67", "O -0.28 -0.16 1.48", "Be 2.16 0.04 0.02", "O -1.84 -1.06 -0.69", "Be 1.12 1.85 0.02"]}, "Bader_charges_and_volumes_in_HSE06": "B +0.86 e and 5.0 Å³", "elastic_dipole_eV": {"HSE06": [13.0, 7.5, 2.8, 2.3, 4.0, 4.7], "DD-r²SCAN": [13.2, 7.6, 3.0, 2.4, 4.2, 4.9], "r²SCAN": [12.9, 7.4, 2.6, 2.4, 4.1, 4.8]}, "relaxation_volume_Å3": {"HSE06": 5.5, "DD-r²SCAN": 5.3, "r²SCAN": 5.4}, "relaxation_volume_with_the_Fermi_level_at_the_conduction_band_Å3": {"HSE06": -2.5, "DD-r²SCAN": -2.8, "r²SCAN": -2.5}, "slopes_of_the_formation_energy": {"meV_per_%_of_biaxial_strain": {"(0 0 1)": {"HSE06": -195, "DD-r²SCAN": -197, "r²SCAN": -194}}, "meV_per_%_of_strain_under_uniaxial_stress": {"[1 0 0], [1 1 0]": {"HSE06": -107, "DD-r²SCAN": -110, "r²SCAN": -108}, "[0 1 0]": {"HSE06": -5, "DD-r²SCAN": -3, "r²SCAN": -4}}}}, {"charge": -3, "net_spin_μB": 0, "structure_in_HSE06": {"point_group_within_0.1_Å": "1", "in_words": "One B lies between the sites, with 1 O at 1.38 Å and 2 Be at 1.78 to 1.87 Å. One O lies between the sites, with 1 B at 1.38 Å and 2 Be at 1.53 to 1.57 Å. One Be lies between the sites, with 3 O at 1.53 to 1.75 Å. A site of Be, which in the perfect crystal has 4 neighbours at a mean 1.64 Å, is empty, with 1 O at 1.69 Å and 2 O at 1.84 to 1.96 Å from its middle. A site of O, which in the perfect crystal has 4 neighbours at a mean 1.64 Å, is empty, with 2 Be at 1.71 to 1.77 Å and 1 Be at 1.92 Å from its middle. A site of Be, which in the perfect crystal has 4 neighbours at a mean 1.64 Å, is empty, with 4 O at 1.63 to 1.82 Å from its middle. The host's other largest moves are Be by 0.71 Å, Be by 0.33 Å and O by 0.32 Å.", "nearest_atoms_Å": ["O 0.71 0.12 -1.11", "B -0.61 -0.13 -0.82", "Be -0.17 0.29 1.14", "O 0.01 -1.18 1.56", "Be 1.57 1.15 -0.36", "Be 0.05 0.29 -2.52", "O 1.34 1.17 1.25", "O -1.48 1.27 1.48", "O -1.39 -1.91 -0.79", "Be -1.61 1.17 -0.13", "O 0.01 0.43 3.71", "O 1.62 -2.08 -0.90", "Be -2.07 0.23 -2.14"]}, "Bader_charges_and_volumes_in_HSE06": "B -0.66 e and 10.2 Å³; O -1.74 e and 10.7 Å³; Be +1.72 e and 1.5 Å³", "elastic_dipole_eV": {"HSE06": [41.3, 26.0, 17.9, -3.0, -8.7, -7.1], "DD-r²SCAN": [42.7, 27.1, 18.8, -3.1, -9.1, -7.0], "r²SCAN": [41.8, 26.9, 16.9, -2.8, -8.8, -6.4]}, "relaxation_volume_Å3": {"HSE06": 20.0, "DD-r²SCAN": 19.7, "r²SCAN": 20.4}, "relaxation_volume_with_the_Fermi_level_at_the_conduction_band_Å3": {"HSE06": -4.0, "DD-r²SCAN": -4.7, "r²SCAN": -3.4}, "slopes_of_the_formation_energy": {"meV_per_%_of_biaxial_strain": {"(0 0 1)": {"HSE06": -608, "DD-r²SCAN": -632, "r²SCAN": -628}}, "meV_per_%_of_strain_under_uniaxial_stress": {"[1 0 0]": {"HSE06": -324, "DD-r²SCAN": -335, "r²SCAN": -329}, "[1 1 0]": {"HSE06": -104, "DD-r²SCAN": -113, "r²SCAN": -122}, "[0 1 0]": {"HSE06": -257, "DD-r²SCAN": -265, "r²SCAN": -259}}}}], "levels": [{"transition": "(+1/-1)", "above_the_valence_band_eV": {"HSE06": 7.44, "DD-r²SCAN": 8.82, "r²SCAN": 6.62}, "growth_of_its_distance_from_the_valence_band_meV_per_GPa": {"HSE06": 24, "DD-r²SCAN": 24, "r²SCAN": 24}, "growth_of_its_distance_from_the_conduction_band_meV_per_GPa": {"HSE06": 26, "DD-r²SCAN": 27, "r²SCAN": 25}}, {"transition": "(-1/-3)", "above_the_valence_band_eV": {"HSE06": 8.45, "DD-r²SCAN": 9.85, "r²SCAN": 7.62}, "growth_of_its_distance_from_the_valence_band_meV_per_GPa": {"HSE06": 45, "DD-r²SCAN": 45, "r²SCAN": 47}, "growth_of_its_distance_from_the_conduction_band_meV_per_GPa": {"HSE06": 5, "DD-r²SCAN": 6, "r²SCAN": 3}}], "agreement_of_the_methods": "Each of the defect's volumes and slopes has 3 methods. Of the 18 that aren't close to zero, they agree on every sign, and their range is a median 3% of the largest size. They agree on the order of the charges' volumes.", "series_in_HSE06": {"hydrostatic_pressure": {"volume_change_%": [-1.5, 0.0, 1.5], "pressure_GPa": [3.52, 0.0, -3.31], "band_gap_eV": [9.822, 9.65, 9.482], "charge_+1": {"change_in_formation_energy_meV": [-50, 0, 48], "the_same_at_the_conduction_band_meV": [122, 0, -120], "mean_distance_from_B_to_its_4_nearest_O_Å": [1.498, 1.502, 1.507]}, "charge_-1": {"change_in_formation_energy_meV": [116, 0, -117], "mean_distance_from_B_to_its_3_nearest_O_Å": [1.526, 1.531, 1.536]}, "charge_-3": {"change_in_formation_energy_meV": [418, 0, -429], "mean_distance_from_B_to_its_1_nearest_O_Å": [1.396, 1.382, 1.367]}, "(+1/-1)_above_the_valence_band_eV": [7.52, 7.437, 7.355], "(-1/-3)_above_the_valence_band_eV": [8.597, 8.446, 8.29]}, "biaxial_strain_on_(0 0 1)": {"strain_%": [-2.0, -1.0, 0.0, 1.0, 2.0], "stress_GPa": [-12.24, -5.85, 0.0, 5.35, 10.21], "volume_change_per_unit_strain": 1.64, "band_gap_eV": [9.956, 9.838, 9.65, 9.426, 9.205], "rise_of_the_valence_top_beyond_its_mean_slope_meV": [127, 33, 0, -5, -15], "charge_+1": {"change_in_formation_energy_meV": [-101, -79, 0, 104, 197], "the_same_at_the_conduction_band_meV": [205, 109, 0, -120, -248], "mean_distance_from_B_to_its_4_nearest_O_Å": [1.492, 1.497, 1.502, 1.507, 1.512]}, "charge_-1": {"change_in_formation_energy_meV": [240, 157, 0, -198, -405], "mean_distance_from_B_to_its_3_nearest_O_Å": [1.523, 1.527, 1.531, 1.534, 1.537]}, "charge_-3": {"change_in_formation_energy_meV": [776, 492, 0, -614, -1242], "mean_distance_from_B_to_its_1_nearest_O_Å": [1.403, 1.399, 1.382, 1.362, 1.356]}, "(+1/-1)_above_the_valence_band_eV": [7.608, 7.555, 7.437, 7.286, 7.136], "(-1/-3)_above_the_valence_band_eV": [8.714, 8.613, 8.446, 8.238, 8.027]}, "uniaxial_stress_along_[1 0 0]_unless_another_is_named": {"strain_%": [-1.0, 0.0, 1.0], "stress_GPa": [-4.33, 0.0, 4.08], "volume_change_per_unit_strain": 0.62, "band_gap_eV": [9.714, 9.65, 9.565], "rise_of_the_valence_top_beyond_its_mean_slope_meV": [18, 0, -1], "charge_+1": {"change_in_formation_energy_meV": [-24, 0, 40], "the_same_at_the_conduction_band_meV": [40, 0, -45], "mean_distance_from_B_to_its_4_nearest_O_Å": [1.501, 1.502, 1.504]}, "charge_-1": {"direction": ["[0 1 0]", null, "[1 0 0]"], "change_in_formation_energy_meV": [-14, 0, -110], "mean_distance_from_B_to_its_3_nearest_O_Å": [1.528, 1.531, 1.532]}, "charge_-3": {"direction": ["[1 1 0]", null, "[1 0 0]"], "change_in_formation_energy_meV": [37, 0, -320], "mean_distance_from_B_to_its_1_nearest_O_Å": [1.4, 1.382, 1.379]}, "(+1/-1)_above_the_valence_band_eV": [7.442, 7.437, 7.362], "(-1/-3)_above_the_valence_band_eV": [8.471, 8.446, 8.341]}}, "run_times": ["HSE06 relaxation and search for lower states of the perfect supercell, in the DFT code (224 atoms): 24 s on one H200.", "HSE06 relaxation and search for lower states, in the DFT code, 3 runs (224 atoms): 768 to 1,426 s each on 8 vCPUs (AMD EPYC, Intel Xeon).", "HSE06 relaxations and searches for lower states under strain of the perfect supercell, in the DFT code, 5 runs (224 atoms): 33 to 66 s each on one H200.", "HSE06 relaxations and searches for lower states under strain, in the DFT code, 3 runs (224 atoms): 15,200 to 26,952 s each on 8 vCPUs (Intel Xeon).", "DD-r²SCAN relaxation and search for lower states of the perfect supercell, in the DFT code (224 atoms): 37 s on one H200.", "DD-r²SCAN relaxation and search for lower states, in the DFT code, 3 runs (224 atoms): 34 to 44 s each on one H100.", "r²SCAN relaxation and search for lower states of the perfect supercell, in the DFT code (224 atoms): 176 s on 8 vCPUs (AMD EPYC).", "r²SCAN relaxation and search for lower states, in the DFT code, 3 runs (224 atoms): 165 to 279 s each on 8 vCPUs (Intel Xeon)."]}